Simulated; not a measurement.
{"formula": "Sc7Pt3", "space_group": "P6_3mc", "property": "Bader charges", "method": {"name": "r²SCAN, with Bader's analysis of the density", "program": "our DFT code", "known_error": "In our tests on over 100 crystals, our DFT code's and VASP's mean charges of an element differed by 0.01 e in the median, and by about 0.3 e at most, in perchlorates, where our DFT code's match a calculation with all the electrons."}, "notes": ["Sites are numbered by element in the order of the structure's list, and are given only where an element's atoms differ by 0.05 e or more.", "A Bader charge is not an oxidation state: in a salt it's usually smaller, and in an alloy it also counts how the atoms share the space.", "Our own script averages the atoms' charges, and gives any maximum of the density on a bond between two like atoms of a non-metal or metalloid to those atoms.", "Electrons between the atoms, as in an electride, count as an atom's unless the density has a maximum there.", "The values leave out spin–orbit coupling.", "The remaining notes are on the crystal's structure and ground state.", "r²SCAN can give a metal moments that are too large, or that the real one lacks, and can choose the wrong order."], "structure": {"cell": {"a": 9.237, "c": 5.853}, "sites": [["Sc", "2b", "1/3", "2/3", 0], ["Sc", "6c", 0.1294, 0.8706, 0.1861], ["Sc", "6c", 0.463, 0.537, 0.4884], ["Pt", "6c", 0.1899, 0.8101, 0.754]], "relaxed_in": "r²SCAN", "starting_structure": "a guess, made by putting other elements into another crystal's structure, and relaxing or resizing it with learned potentials"}, "values": {"mean_charges_e": {"Sc": 1.25, "Pt": -2.92}, "charges_of_unlike_sites_e": {"Sc1": 1.13, "Sc2": 1.42, "Sc3": 1.13}, "mean_basin_volumes_Å3": {"Sc": 15.0, "Pt": 37.0}}, "ground_state": {"method": "r²SCAN", "program": "our DFT code", "energy_above_hull_meV_per_atom": 69, "magnetic_order": "ferromagnetic"}, "run_times": {"this_property": ["Our DFT code, r²SCAN single point with Bader charges (20 atoms, 324 k-points, spin-polarised): 3.5 min on 16 vCPUs (Intel Xeon)."]}}